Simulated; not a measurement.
{"formula": "GdThAu2", "space_group": "Pmn2_1", "property": "orbital make-up of the electronic states", "method": {"name": "r²SCAN, with Löwdin's projections of the states", "program": "our DFT code", "known_error": "In our tests on 61 crystals, our DFT code and VASP agreed within 0.05 eV on a centre and 1 point on a share nine times in ten, but another choice of orbitals often changes a share by 10 to 60% of itself, and typically moves a centre by 0.1 eV, or by 0.3 for an early metal's d and 0.7 for a metal's p."}, "notes": ["Our DFT code projects the states on free atoms' orbitals, made orthogonal by Löwdin's method, and our own script averages over energy, so counts and shares are approximate.", "A shell's centre is the mean energy of the middle 80% of its filled states, over all its element's atoms, and its marks are the means around their 10% and 90% points. Its count includes its share of the bonds, so a formally empty shell has one too.", "r²SCAN puts Gd's filled 4f states about 3 eV too high, and its empty ones too low.", "Energies are from the Fermi level, and states are counted down to −12 eV, or −17 for Gd 5d and Th 6d. A shell may have gaps between its marks, so its centre is a mean and needn't be a level. Weight in a distant band can pull a mark far out, and the centre too.", "Densities of states are of both spins, and are converged to about 5%, except beside narrow peaks and in dips. Those at the Fermi level are averaged over about 0.1 eV, so beside a steep edge they take in its tail.", "The rest of the states lies in shells that aren't named, such as most elements' outer s, or in no orbital, as between the atoms. Most metals' empty p shells aren't projected on, so their neighbours' counts and shares take in part of that weight.", "The d shells of Gd and Th are wide enough to take in part of the neighbours' states, so their weight in the filled states and at the Fermi level can be too high.", "The f shell of Th is empty in the free atom, so its count is mixed in from other states, and its weight in the filled states and at the Fermi level depends much on the projection.", "The remaining notes are on the crystal's structure and ground state.", "r²SCAN can choose the wrong magnetic order in a metal."], "caution": "The crystal's structure or ground state is in some doubt; see the notes after the results.", "values": {"filled_shells": {"Gd 5d": {"electrons_per_atom": 2.1, "centre_eV": -2.33, "lower_mark_eV": -5.9, "upper_mark_eV": -0.2}, "Gd 4f": {"electrons_per_atom": 7.0, "centre_eV": -5.73, "lower_mark_eV": -5.9, "upper_mark_eV": -5.5}, "Th 6d": {"electrons_per_atom": 3.0, "centre_eV": -2.43, "lower_mark_eV": -6.0, "upper_mark_eV": -0.3}, "Th 5f": {"electrons_per_atom": 0.5, "centre_eV": -2.17, "lower_mark_eV": -5.7, "upper_mark_eV": -0.1}, "Au 5d": {"electrons_per_atom": 9.5, "centre_eV": -5.32, "lower_mark_eV": -6.1, "upper_mark_eV": -4.4}}, "states_at_the_fermi_level_per_eV_per_atom": 0.85, "mean_states_per_eV_per_atom_in_ranges_from_the_fermi_level": {"−1.5 to 0 eV": 0.65, "−0.3 to 0 eV": 0.79, "0 to 0.3 eV": 0.87, "0 to 1.5 eV": 2.03}, "shares_at_the_fermi_level_percent": {"Th 6d": 33, "Gd 5d": 28, "Th 5f": 11, "Au 5d": 4, "Gd 4f": 2, "the rest": 23}, "states_at_the_fermi_level_per_eV_per_atom_of_its_element": {"Gd 5d": 0.94, "Gd 4f": 0.055, "Th 6d": 1.13, "Th 5f": 0.36, "Au 5d": 0.073}}, "structure": {"cell": {"a": 4.66, "b": 7.391, "c": 5.903}, "sites": [["Gd", "2a", 0, 0.0671, 0], ["Th", "2a", 0, 0.5741, 0.2096], ["Au", "2a", 0, 0.2008, 0.5051], ["Au", "2a", 0, 0.709, 0.6978]], "relaxed_in": "r²SCAN", "starting_structure": "a guess, made by putting other elements into another crystal's structure, and relaxing or resizing it with learned potentials"}, "ground_state": {"method": "r²SCAN", "program": "our DFT code", "energy_above_hull_meV_per_atom": 4, "magnetic_order": "antiferromagnetic", "kind_of_order_is_decided_in_this_method": false}, "notes_on_the_results": {"notes": ["Within 1.5 eV of the Fermi level the density of states, per eV and atom and averaged over about 0.1 eV, is highest (7.43) at +1.45 eV. Within 1.5 eV of the Fermi level it is lowest (0.46) at −1.30 eV.", "These states are calculated without spin–orbit coupling, which would split Au 5d, Gd 4f, Th 5f and Th 6d.", "The remaining notes are on the crystal's structure and ground state.", "The magnetic order is undecided, since the lowest states are too close to rank with confidence."]}, "run_times": {"this_property": ["Our DFT code, r²SCAN single point with density of states (16 atoms, 120 k-points, 693-point k-mesh for the density of states, spin-polarised): 5.5 min on 16 vCPUs (Intel Xeon)."]}}